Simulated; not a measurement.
{"series": "Adsorption of single atoms on AlN(0001), with NH₂ on three in four of the top Al atoms and NH₃ on the rest", "what_changes": "the element", "about": "These values are gathered from the members' own records, and the series may have further members that aren't given here. A pair of members is compared in the methods that have both. The methods disagree on it if two put it in opposite orders, each by more than any stated margin, and it's otherwise too close to tell if one is within that margin. Signs are counted likewise. A percentage is null where the mean size is within the margin. Agreement between methods doesn't show that they're right.", "quantities": [{"quantity": "adsorption energy, in eV", "methods_and_checks": ["Plane-wave PAW DFT, with one adsorbate in a periodic slab's cell. A learned potential proposed the poses, r²SCAN+rVV10 relaxed the best, and the other functionals took its lowest structure, which they relaxed again on metals and left as it was elsewhere, so another form may be lower in them. Each value is for the lowest structure found in which the adsorbate stays whole, counted from the clean slab and the free adsorbate, and is negative for binding. A member that reacted in every start, or in effect in its lowest structure, is missing. Reactions weren't searched for and no barrier was calculated, so a member with no remark on a lower product may be only metastable too. Members can also differ in their cell, as each one's coverage shows, and unlike surfaces in their slab's thickness and in how fully they're ended."], "members": [{"member": "H", "note": "1.0 per nm²; H bonded to the surface's N at 1.04 Å; on a denser k-mesh than usual; this state may have a partly filled band, so its energy may depend more than usual on the coverage; its class is unchecked against measurements; its own record has a doubt", "rev-vdW-DF2": -1.19, "RPBE-D3": -0.99}, {"member": "N", "note": "1.0 per nm²; N bonded to the surface's N at 1.41 Å, hydrogen-bonded; the search also met a lower product of a reaction, at -2.41 eV in r²SCAN+rVV10; its class is unchecked against measurements", "r²SCAN+rVV10": -0.94, "rev-vdW-DF2": -1.26, "RPBE-D3": -1.17, "HSE06-D3": -1.01, "ωB97M-V": -0.76}, {"member": "F", "note": "1.0 per nm²; hydrogen-bonded; its class is unchecked against measurements", "r²SCAN+rVV10": -2.35, "rev-vdW-DF2": -2.63, "RPBE-D3": -2.36, "HSE06-D3": -2.04, "ωB97M-V": -1.85}, {"member": "Cl", "note": "1.0 per nm²; Cl partly bonded to the surface's N at 2.51 Å, hydrogen-bonded; its class is unchecked against measurements", "r²SCAN+rVV10": -1.35, "rev-vdW-DF2": -1.37, "RPBE-D3": -1.37, "HSE06-D3": -1.19, "ωB97M-V": -0.97}]}]}